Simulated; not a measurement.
{"subject": "Segregation of Ta to the (10-11)[1-210] symmetric tilt boundary of Ru (hcp)", "series": ["Guests at the (10-11)[1-210] symmetric tilt boundary of Ru (hcp), in which the guest changes", "Ta at the grain boundaries of Ru (hcp), in which the boundary changes", "Ta at the (10-11)[1-210] symmetric tilt boundary of hcp metals, in which the host changes"], "method": "Plane-wave PAW r²SCAN, at a cutoff of 450 eV, with no spin–orbit coupling, zero-point energy or entropy. The periodic cell has 140 sites and one guest for every 0.66 nm² of the boundary, 8.3 Å from its images. Its size is fixed, and its second boundary, whose atoms are held, is 14.4 Å away. The learned potential PET-MAD proposed forms at the boundary from 19 starts. r²SCAN relaxed 4 of those forms, mostly the likeliest to be lowest. The perfect crystal, in a cell of 96 sites, was searched likewise. The starts had the guest both on sites and in holes, and an atom that it replaces goes to the perfect crystal. A guest beside a vacancy wasn't tried, and a large one may lie lower there. Relaxations ran to 0.015 eV/Å, looser than the program's default, on 6 k-points with a Gaussian smearing of 0.25 eV. Each energy is a single point on 29 k-points, at a smearing of 0.15 eV, with a search for lower electronic states, extrapolated to no smearing. In those the program solves a few k-points and interpolates to the rest, which isn't its default, and the search's trials take a coarser mesh. The other cells' meshes are about as dense. The other methods are such single points on r²SCAN's lowest structures, scaled to their own volume of Ru: PBEsol (360 eV, lengths × 0.9954) and RPBE (360 eV, lengths × 1.0116). Neighbours are an element's atoms up to 1.25 times as far as its nearest. A segregation energy is a form's energy less that of the guest's lowest form in the perfect crystal, so a negative one means that the boundary binds it. Whether the guest would dissolve or precipitate isn't tested.", "known_errors": "In our tests on 14 cases in metals, twice the area moved the lowest segregation energy by 0.04 eV on average (6% of the mean size, and at most 0.20 eV), and the change in the work of separation by 0.05 eV on average (5% of the mean size, and at most 0.39 eV). Harder searches on other potentials found a form over 0.05 eV lower, in the bulk or at the boundary, in none of 40 random cases, and on the faces in 1 of 40.", "lab_check": "This sort missed its lab check, of segregation energies in metals. Differences between guests' enthalpies in one metal were off by 0.43 eV, or 139% of their measured size. The median of three of our higher-energy boundaries stood for a polycrystal. Ours is the lowest site's energy at 0 K, while a measurement is made hot, and averages over many sites.", "clean_boundary": {"method": "r²SCAN", "crystal": "hcp", "disorientation_deg": 57.59, "energy_J_m2": 0.591, "excess_volume_A": 0.06, "work_of_separation_J_m2": 5.73, "roomiest_hole_radius_A": 1.89, "roomiest_hole_radius_in_the_bulk_A": 1.89, "repeat_in_coincidence_cells": 1, "found_by": "A search of 1,969 trials on interatomic potentials, ranked by the learned PET-MAD, varied the grains' slide, the boundary's number of atoms and its repeat, at the crystal's composition. r²SCAN relaxed the lowest candidates, and this is the lowest of those that ended soundly, or the simplest that ties with it."}, "in_the_perfect_crystal": [{"form": "in place of Ru", "r²SCAN": {"site_without_the_guest": {"neighbours": "12 Ru at a mean 2.67 Å", "Voronoi_volume_A3": 13.5}, "guest_to_neighbours_A": {"Ru": [2.68, 2.68, 2.68, 2.68, 2.68, 2.68, 2.74, 2.74, 2.74, 2.74, 2.74, 2.74]}, "guest_Voronoi_volume_A3": 14.0, "largest_move_of_the_host_A": 0.03, "guest_Bader_charge_e": 1.4}}], "at_the_boundary": [{"form": "in place of Ru, on the plane (the roomiest site)", "such_places_per_nm2": 7.6, "r²SCAN": {"site_without_the_guest": {"neighbours": "13 Ru at a mean 2.75 Å", "Voronoi_volume_A3": 14.1}, "guest_to_neighbours_A": {"Ru": [2.64, 2.64, 2.65, 2.73, 2.73, 2.77, 2.77, 2.77, 2.77, 2.9, 2.9, 2.9, 2.9]}, "guest_Voronoi_volume_A3": 14.6, "largest_move_of_the_host_A": 0.04, "guest_Bader_charge_e": 1.41, "segregation_energy_eV": -0.37}}, {"form": "in place of Ru, 2.3 Å from the plane", "such_places_per_nm2": 15.21, "r²SCAN": {"site_without_the_guest": {"neighbours": "12 Ru at a mean 2.69 Å", "Voronoi_volume_A3": 13.7}, "guest_to_neighbours_A": {"Ru": [2.54, 2.63, 2.68, 2.68, 2.73, 2.73, 2.74, 2.74, 2.75, 2.75, 2.89, 2.89]}, "guest_Voronoi_volume_A3": 14.3, "largest_move_of_the_host_A": 0.06, "guest_Bader_charge_e": 1.41, "segregation_energy_eV": -0.11}}, {"form": "in place of Ru, 1.9 Å from the plane", "such_places_per_nm2": 15.21, "r²SCAN": {"site_without_the_guest": {"neighbours": "12 Ru at a mean 2.68 Å", "Voronoi_volume_A3": 13.6}, "guest_to_neighbours_A": {"Ru": [2.61, 2.66, 2.66, 2.7, 2.72, 2.72, 2.73, 2.74, 2.74, 2.74, 2.77, 2.77]}, "guest_Voronoi_volume_A3": 14.1, "largest_move_of_the_host_A": 0.06, "guest_Bader_charge_e": 1.39, "segregation_energy_eV": -0.03}}, {"form": "in place of Ru, on the plane (the tightest site)", "such_places_per_nm2": 7.6, "r²SCAN": {"site_without_the_guest": {"neighbours": "11 Ru at a mean 2.61 Å", "Voronoi_volume_A3": 13.0}, "guest_to_neighbours_A": {"Ru": [2.55, 2.55, 2.63, 2.63, 2.66, 2.66, 2.67, 2.67, 2.67, 2.73, 2.73]}, "guest_Voronoi_volume_A3": 13.6, "largest_move_of_the_host_A": 0.06, "guest_Bader_charge_e": 1.36, "segregation_energy_eV": 0.2}}], "lowest_form": {"segregation_energy_eV": {"r²SCAN": -0.37, "PBEsol": -0.4, "RPBE": -0.35}, "agreement": "The methods agree on the sign. In r²SCAN, PBEsol and RPBE the boundary binds the guest. They span 0.05 eV, or 13% of the largest."}, "cohesion": {"method": "The cell is parted at the weakest cut that was found for the clean boundary (others may be as weak) by 13 Å of vacuum, with a dipole correction, and relaxed. The change in the work of separation is the guest's energy on the faces less that in its lowest form at the boundary (Rice and Wang's measure), so a positive one strengthens it and a negative one embrittles it. This is ideal brittle parting, with no plasticity, and it matters only as far as the guest gathers there. r²SCAN relaxed 4 of the potential's forms on the faces.", "lab_check": "This sort passed its lab check, of the sign of a guest's effect on cohesion in metals. Most of those measurements are loose, and the size of the change is unchecked.", "with_the_guest_in_its_lowest_form_on_or_just_under_either_face": {"form": "in place of Ru, 2.2 Å beneath the outermost plane of a face", "r²SCAN": {"site_without_the_guest": {"neighbours": "12 Ru at a mean 2.66 Å", "Voronoi_volume_A3": 13.3}, "guest_to_neighbours_A": {"Ru": [2.55, 2.66, 2.66, 2.66, 2.66, 2.68, 2.72, 2.72, 2.73, 2.73, 2.79, 2.79]}, "guest_Voronoi_volume_A3": 13.8, "largest_move_of_the_host_A": 0.08, "guest_Bader_charge_e": 1.45, "change_in_work_function_eV": -0.02, "segregation_energy_eV": -0.32}, "change_in_work_of_separation_eV_per_guest": {"r²SCAN": 0.05, "PBEsol": 0.09, "RPBE": 0.05}, "at_this_coverage": {"r²SCAN": {"J_m2": 0.01, "percent_of_the_clean_work": 0.2}}, "agreement": "In PBEsol it raises the work of separation of the boundary. In r²SCAN and RPBE the value is within 0.05 eV of zero. They span 0.04 eV, or 44% of the largest."}, "with_the_guest_left_where_that_cut_finds_it": {"form": "in place of Ru, 0.2 Å beneath the outermost plane of a face", "r²SCAN": {"site_without_the_guest": {"neighbours": "9 Ru at a mean 2.65 Å"}, "guest_to_neighbours_A": {"Ru": [2.6, 2.66, 2.66, 2.68, 2.69, 2.74, 2.74, 2.78, 2.78]}, "largest_move_of_the_host_A": 0.05, "guest_Bader_charge_e": 1.24, "change_in_work_function_eV": -0.03, "segregation_energy_eV": -0.02}, "change_in_work_of_separation_eV_per_guest": {"r²SCAN": 0.34, "PBEsol": 0.28, "RPBE": 0.37}, "at_this_coverage": {"r²SCAN": {"J_m2": 0.08, "percent_of_the_clean_work": 1.4}}, "agreement": "The methods agree on the sign. In r²SCAN, PBEsol and RPBE it raises the work of this parting, which isn't the easiest. They span 0.09 eV, or 24% of the largest."}}, "structure": {"about": "The lowest form at the boundary, relaxed in r²SCAN, in Å, from the guest outwards. The boundary is normal to z.", "cell": [[6.76, -4.863, 0.0], [6.76, 4.863, 0.0], [0.0, 0.0, 28.861]], "atoms": "Ta 0.00 0.00 0.00; Ru 1.36 -2.26 0.00; Ru -1.36 -2.26 0.00; Ru 0.00 2.65 0.00; Ru 2.73 0.00 0.00; Ru -2.73 0.00 0.00; Ru 1.37 1.45 1.92; Ru 1.37 1.45 -1.92; Ru -1.37 1.45 -1.92; Ru -1.37 1.45 1.92; Ru 1.35 -1.15 2.29; Ru -1.35 -1.15 2.29; Ru 1.35 -1.15 -2.29; Ru -1.35 -1.16 -2.29; Ru 2.69 2.61 0.00; Ru -2.70 2.61 0.00; Ru 0.00 -3.43 1.89; Ru 0.00 -3.43 -1.89; Ru 0.00 0.34 3.98; Ru 0.00 0.34 -3.98; Ru 0.00 3.70 -2.29; Ru 0.00 3.70 2.29; Ru 4.05 1.43 1.90; Ru 4.05 1.43 -1.90; Ru -4.05 1.43 -1.90; Ru -4.06 1.43 1.90; Ru 4.05 -1.14 2.27; Ru -4.05 -1.14 -2.27; Ru -4.05 -1.14 2.27; Ru 4.05 -1.14 -2.27; Ru 2.70 0.34 3.99; Ru 2.70 0.34 -3.99; Ru -2.70 0.34 -3.99; Ru -2.70 0.34 3.99; Ru 0.00 -2.28 4.30; Ru 0.00 -2.28 -4.30; Ru -1.35 2.60 4.32; Ru 1.35 2.60 4.32; Ru -1.35 2.60 -4.32; Ru 1.35 2.60 -4.32; Ru 5.41 -0.01 0.00; Ru -5.41 -0.01 0.00; Ru 2.71 -2.27 4.31; Ru -2.71 -2.27 4.31; Ru -2.71 -2.27 -4.31; Ru 2.71 -2.27 -4.31; Ru 1.35 -0.78 6.02; Ru 1.35 -0.78 -6.03; Ru -1.35 -0.78 6.02; Ru -1.35 -0.78 -6.03; Ru 0.00 1.46 6.37; Ru 0.00 1.46 -6.37; Ru 5.40 0.34 3.98; Ru 5.40 0.34 -3.98; Ru -5.41 0.34 -3.98; Ru -5.41 0.34 3.98; Ru -2.70 1.46 -6.37; Ru -2.71 1.46 6.37; Ru 2.71 1.46 6.37; Ru 2.71 1.46 -6.37; Ru 0.00 4.08 6.03; Ru 0.00 4.08 -6.03; Ru 4.06 -0.78 6.03; Ru -4.06 -0.78 -6.03; Ru -4.06 -0.78 6.03; Ru 4.06 -0.78 -6.03; Ru -1.35 -3.40 -6.37; Ru 1.35 -3.40 -6.37; Ru -1.35 -3.40 6.37; Ru 1.35 -3.40 6.37; Ru 0.00 -1.91 8.07; Ru 0.00 -1.91 -8.07; Ru -1.35 0.33 -8.42; Ru 1.35 0.33 -8.42; Ru -1.35 0.33 8.42; Ru 1.35 0.33 8.42; Ru -1.35 2.96 8.07; Ru 1.35 2.96 8.07; Ru 1.35 2.95 -8.07; Ru -1.35 2.95 -8.07; Ru -2.70 -1.91 8.07; Ru 2.70 -1.91 8.07; Ru -2.70 -1.91 -8.07; Ru 2.70 -1.91 -8.07; Ru -4.05 0.33 -8.42; Ru -4.05 0.34 8.42; Ru 4.06 0.33 -8.42; Ru 4.06 0.34 8.42; Ru 0.00 -4.53 8.42; Ru 0.00 -4.53 -8.42; Ru 0.00 1.82 -10.14; Ru 0.00 1.82 10.14; Ru 0.00 -0.79 -10.46; Ru 0.00 -0.79 10.46; Ru -2.70 1.82 -10.14; Ru -2.70 1.82 10.14; Ru 2.70 1.82 -10.14; Ru 2.71 1.82 10.14; Ru -1.35 -3.04 -10.14; Ru 1.35 -3.04 -10.14; Ru -1.35 -3.04 10.14; Ru 1.35 -3.04 10.14; Ru -2.70 -0.79 -10.46; Ru -2.70 -0.79 10.46; Ru 2.71 -0.79 -10.46; Ru 2.71 -0.79 10.46; Ru -5.41 -0.79 -10.46; Ru -5.41 -0.80 10.46; Ru 5.41 -0.80 10.46; Ru 5.41 -0.79 -10.46; Ru -1.35 0.70 -12.16; Ru 1.35 0.70 -12.16; Ru -1.35 0.69 12.16; Ru 1.35 0.69 12.16; Ru -1.35 -1.88 -12.55; Ru 1.35 -1.88 -12.55; Ru -1.35 -1.88 12.55; Ru 1.35 -1.88 12.55; Ru -4.06 0.70 -12.16; Ru -4.06 0.69 12.16; Ru 4.06 0.70 -12.16; Ru 4.06 0.69 12.16; Ru 0.00 -4.17 -12.16; Ru 0.00 -4.17 12.16; Ru 0.00 2.98 -12.55; Ru 0.00 2.98 12.55; Ru -4.05 -1.88 -12.55; Ru -4.05 -1.88 12.55; Ru 4.06 -1.88 -12.55; Ru 4.06 -1.88 12.55; Ru 0.00 -0.45 14.43; Ru -1.35 1.79 14.43; Ru 1.35 1.79 14.43; Ru -2.70 -0.45 14.43; Ru 2.71 -0.45 14.43; Ru 0.00 -3.08 14.43; Ru -4.05 1.79 14.43; Ru 4.06 1.79 14.43; Ru -5.41 -0.45 14.43; Ru 5.41 -0.45 14.43"}, "run_times": ["relaxations with the learned potential PET-MAD, which propose the guest's sites, 3 runs (96 to 140 atoms): 176 to 287 s each on 16 vCPUs (AMD EPYC).", "r²SCAN relaxation, 10 runs (96 to 140 atoms): 79 to 644 s each on 8 vCPUs (AMD EPYC).", "r²SCAN single point, with a search for lower electronic states, in the DFT code, 2 runs (96 atoms): 659 to 825 s each on 8 vCPUs (AMD EPYC).", "PBEsol stresses of the perfect crystal, for its lattice, in the DFT code (2 atoms): 13 s on 16 vCPUs (AMD EPYC).", "PBEsol single point, with a search for lower electronic states, in the DFT code, 2 runs (96 atoms): 295 to 528 s each on 8 vCPUs (AMD EPYC).", "RPBE stresses of the perfect crystal, for its lattice, in the DFT code (2 atoms): 13 s on 16 vCPUs (AMD EPYC).", "RPBE single point, with a search for lower electronic states, in the DFT code, 2 runs (96 atoms): 255 to 564 s each on 8 vCPUs (AMD EPYC).", "r²SCAN single point, with a search for lower electronic states, in the DFT code, 5 runs (140 atoms): 46 to 93 s each on one H100.", "r²SCAN single point, with a search for lower electronic states, in the DFT code, 4 runs (140 atoms): 45 to 73 s each on one H200.", "PBEsol single point, with a search for lower electronic states, in the DFT code, 5 runs (140 atoms): 20 to 44 s each on one H200.", "RPBE single point, with a search for lower electronic states, in the DFT code, 2 runs (140 atoms): 23 to 41 s each on one H100.", "RPBE single point, with a search for lower electronic states, in the DFT code, 3 runs (140 atoms): 31 to 36 s each on one H200.", "r²SCAN relaxation, 2 runs (140 atoms): 17 to 19 s each on one H100.", "r²SCAN relaxation, 4 runs (140 atoms): 15 to 21 s each on one H200."]}